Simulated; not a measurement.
{"formula": "Y6MnGe2S14", "space_group": "P3", "property": "surface energy and band edges", "of": {"face": "(0 0 0 1)", "terminations": ["S, with 3 Y at 1.20 Å beneath it as cut", "Ge, with 3 S at 0.94 Å beneath it as cut"]}, "method": {"name": "r²SCAN on a slab, with HSE06 for the band edges that are marked so", "program": "dft"}, "notes": ["The cut isn't flat, but goes round some atoms.", "The cut breaks 10.8 Y–S (2.78 to 3.44 Å) and 2.4 Ge–S (2.19 to 2.20 Å) bonds per nm², for the two new faces together.", "The slab's two sides differ, so its energy and stress are their means, and any pair of numbers is in the order of the terminations.", "The slab is bare and stoichiometric. A learned potential (PET-OMat) chose its cut and starting positions, from which r²SCAN relaxed it, with its middle held.", "The remaining notes are on the crystal's structure and ground state.", "r²SCAN can choose the wrong magnetic order, or give one to a crystal that really has none."], "caution": "Some of these results are doubtful; see the notes after them.", "structure": {"cell": {"a": 9.789, "c": 5.872}, "sites": [["Y", "3d", 0.1392, 0.358, 0], ["Y", "3d", 0.3607, 0.2219, 0.4924], ["Mn", "1a", 0, 0, 0.6972], ["Ge", "1b", "1/3", "2/3", 0.5789], ["Ge", "1c", "2/3", "1/3", 0.0695], ["S", "1b", "1/3", "2/3", 0.205], ["S", "1c", "2/3", "1/3", 0.6966], ["S", "3d", 0.0993, 0.251, 0.4477], ["S", "3d", 0.0973, 0.5751, 0.7371], ["S", "3d", 0.2501, 0.1492, 0.93], ["S", "3d", 0.521, 0.0976, 0.229]], "relaxed_in": "r²SCAN", "starting_structure": "a guess, made by putting other elements into another crystal's structure, and relaxing or resizing it with learned potentials", "slab": {"atoms": 92, "thickness_A": 23.5, "surface_cell": {"a": 9.79, "b": 9.79, "gamma": 120.0}}}, "values": {"mean_surface_energy_J_per_m2": null, "ionisation_energy_eV": null, "electron_affinity_eV": null}, "ground_state": {"method": "r²SCAN", "program": "dft", "energy_above_hull_meV_per_atom": 0, "magnetic_order": "antiferromagnetic"}, "notes_on_the_results": {"notes": ["The slab, or the cell that it's set against, may not have kept the crystal's state of spins and orbitals, since the slab has under a quarter of that cell's gap. So its figures are unreliable, and none is given as a value.", "The remaining notes are on the crystal's structure and ground state.", "Without a U, the gap in r²SCAN of a compound with moments on an open d shell can be several times too narrow."], "on_the_method": {"known_error": "None applies, since it gives no value."}}, "run_times": {"this_property": ["The learned potential PET-OMat, first guess at the structure, which DFT may not use (46 atoms): 12 s on 4 vCPUs (AMD EPYC).", "The learned potential PET-OMat, screening and relaxations of candidate slabs, 6 runs: from 20 s (at most 96 atoms) to 8.6 min (at most 200 atoms, 8 faces) on 16 vCPUs (AMD EPYC), summing to 24 min.", "r²SCAN single point, 24 runs (spin-polarised): from 26 s (46 atoms, 18 k-points) to 47 min (230 atoms, 3 k-points, cell with vacuum) on 16 vCPUs (AMD EPYC), summing to 2.4 h.", "r²SCAN single point, 7 runs (spin-polarised): from 5.6 min (92 atoms, 144 k-points) to 61 min (230 atoms, 18 k-points, cell with vacuum) on 32 vCPUs, summing to 3.3 h.", "r²SCAN relaxation in a fixed cell, 7 runs (spin-polarised, cell with vacuum): from 56 s (46 atoms, 4 k-points, 7 steps) to 11 min (92 atoms, 12 k-points, 8 steps) on 16 vCPUs (AMD EPYC), summing to 35 min.", "r²SCAN relaxation in a fixed cell (184 atoms, 12 k-points, spin-polarised, cell with vacuum, 13 steps): 38 min on 32 vCPUs (Intel Xeon).", "r²SCAN single point with band energies, 3 runs (spin-polarised): from 19 s (46 atoms, 9 k-points, bands at 1 k-point) to 9.5 min (138 atoms, 6 k-points, bands at 14 k-points, cell with vacuum) on 16 vCPUs (AMD EPYC), summing to 15 min.", "r²SCAN single point with band energies (184 atoms, 24 k-points, bands at 14 k-points, spin-polarised, cell with vacuum): 21 min on 32 vCPUs (Intel Xeon).", "HSE06 single point with band energies (46 atoms, 9 k-points, bands at 1 k-point, spin-polarised): 82 s on 32 vCPUs (AMD EPYC).", "HSE06 single point, 2 runs (spin-polarised, cell with vacuum): 8.8 min (46 atoms, 9 k-points) and 10 min (92 atoms, 4 k-points) on 16 vCPUs (AMD EPYC).", "Together these used 202 vCPU-hours.", "These runs were for 7 cuts of its faces together."]}}